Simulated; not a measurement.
{"material": "Pm-3m YAg(100) on P-1 HfZrO₄(001) [baddeleyite (001)]", "family": "metals on semiconductors and insulators", "design": {"substrate": "HfZrO4", "film": "YAg", "fit": 1}, "method": "One abrupt interface between two stoichiometric slabs in vacuum, at 0 K, with the film strained to the substrate. Indices are on the axes of each space group's standard setting. Each crystal was relaxed beforehand in r²SCAN+rVV10 in VASP. The learned potential PET-MAD ranked its faces and endings, and with D3 chose the arrangement, and but for magnetic metals and some other magnets set the film's thinning and inner displacements and each slab's far face, which DFT holds as they are. r²SCAN+rVV10 in our DFT code (PAW, 480 eV, dipole correction) relaxed up to 6 Å on each side of the interface, and the same atoms of each slab alone, for up to three pairs of endings. The values are those of the pair with the highest work of separation less the cost of its two cuts, which is the potential's less what the bare slabs gain in DFT. Band edges are those of the unstrained bulk crystals in HSE06, plus any spin–orbit shift from r²SCAN in VASP, lined up by the atoms' potentials in each slab's middle, and followed to the interface along any field there.", "check_against_measurements": {"summary": "The barriers were compared with published measurements on 249 pairs, whatever face was measured and with a pair's two barriers related by its measured gap, and were 0.45 eV off for electrons and 0.53 for holes (root mean square), with the largest misses on wide gaps. Their differences between two substrates under one metal beat predicting none, though for electrons only narrowly without the gaps of over 5 eV, but those between two metals on one substrate didn't: they were 0.44 eV off against 0.38, though 70% of those measured at 0.2 eV or more had the right sign. The works were compared with those of 62 pairs, mostly from liquid drops on ceramics or glass and then raised by 28% (the median by which the solid metals' calculated surface energies exceed their liquids' measured surface tensions), and were 0.76 J/m² too high on average, most of all on nitrides, SiC and diamond, and their differences were worse than predicting none (1.04 against 0.54 J/m²). The dipole is unchecked. Where two metals' barriers were calculated to differ by 0.65 eV or more, the measured difference was typically a third of that, so a ranking of metals is the calculation's, and may not hold in real contacts. The 25 electron barriers that were calculated at 0.6 eV or less, with 1.5 eV or more for holes, were 0.5 eV too low on average. About a fifth of the library was added after this comparison: most of its magnets, ordered alloys and semimetals, every crystal of over 24 atoms, and those with Pr, Nd or a noble gas. Eleven electron barriers with those metals, seven of them Cr's, were then 0.77 eV off, or 0.43 without Cr on BN, which was 2.2 eV too low. Three more were stopped unfinished.", "properties": {"electron barrier": {"bar": "missed, with an error in a change of substrate of 0.63 eV, against a bar of 0.40 and 1.31 for predicting no change", "least_change_taken_as_resolved": "0.65 eV"}, "hole barrier": {"bar": "missed, with an error in a change of substrate of 0.80 eV, against a bar of 0.40 and 1.71 for predicting no change", "least_change_taken_as_resolved": "0.8 eV"}}, "failed": {"a barrier's change between two metals on one substrate": "an error of 0.44 eV, against a bar of 0.40 and 0.38 for predicting no change", "work of separation": "an error in a change of 1.04 J/m², against a bar of 0.45 and 0.54 for predicting no change"}}, "known_limit": "Against measurements of liquid metals on crystals with a gap, this method's works of separation did worse than predicting no change. They are those of ideal, clean faces, and can be many times the measured ones, above all on diamond, SiC and nitrides.", "warnings": ["HfZrO₄ is a small ordered cell, which stands for a crystal whose mixed atoms are usually disordered. Its gap and band edges may differ from a random one's by a few tenths of an eV.", "Nothing tests how far the two crystals would react in time, or whether this interface could be grown. Other faces, endings or oxygen contents can give very different values."], "caution": "Some of these results are doubtful; see the notes after them.", "substrate": {"formula": "HfZrO4", "space_group": "P-1", "lattice_lengths_A": [5.118, 5.194, 5.295], "face": "(001)", "cells_in_the_ending": 1, "outer_planes_before_relaxing": "O, HfO at 0.8 Å, ZrO at 1.5 Å, O₂ at 2.5 Å (the cut goes through a plane of O₂, and leaves it partly filled, with O)", "on_the_relaxed_bare_face": "each element's outermost atom lies at a depth of 0.0 Å for O, 0.9 Å for Hf and 1.1 Å for Zr", "hse06_gap_eV": 5.37, "r2scan_rvv10_gap_without_spin_orbit_coupling_eV": 4.29, "spin_orbit_coupling_included": true, "bare_ionisation_energy_eV": 8.36, "bare_electron_affinity_eV": 2.99}, "film": {"formula": "YAg", "space_group": "Pm-3m", "lattice_lengths_A": [3.61, 3.61, 3.61], "face": "(100)", "cells_in_the_ending": 1, "outer_planes_before_relaxing": "Y, Ag at 1.8 Å", "on_the_relaxed_bare_face": "each element's outermost atom lies at a depth of 0.0 Å for Y and 1.6 Å for Ag", "note": "The lattice lengths are the unstrained crystal's, and the bare levels the strained film's.", "bare_work_function_eV": 3.27}, "fit": "2 cells of YAg(100) on 1 of HfZrO₄(001), with [01-1] along [100], in 26.6 Å² and 64 atoms; the film is strained by +1.7% and +0.2% in the plane and −1.1% along its normal", "values": {"electron_barrier_eV": 0.74, "hole_barrier_eV": 4.63, "work_of_separation_J_per_m2": 3.06, "shortest_distance_across_A": 2.25, "interface_dipole_eV": -0.46}, "standard_errors": {"work_of_separation_J_per_m2": 0.03, "electron_barrier_eV": 0.02, "hole_barrier_eV": 0.02, "interface_dipole_eV": 0.05}, "definitions": {"electron_barrier_eV": "The substrate's conduction edge less the Fermi level.", "hole_barrier_eV": "The Fermi level less the substrate's valence edge.", "work_of_separation_J_per_m2": "The energy to part the interface into two relaxed slabs, with the film still strained.", "shortest_distance_across_A": "The shortest distance between an atom of the substrate and one of the film.", "interface_dipole_eV": "How far joining raises the film's levels against the substrate's, from where a common vacuum level puts them.", "standard_errors": "Rough allowances for tied endings, a field in a slab, charge in r²SCAN's bands or a semimetal's gap on the k-mesh. They aren't statistical, and leave out the method's own error."}, "search": ["the learned potential PET-MAD, with D3's dispersion, relaxed 32 placings of 4 pairs of endings, and has a work of separation of 3.21 J/m² for this one", "HfZrO₄ ends, before relaxing and in one cell of its face, in O, HfO at 0.8 Å, ZrO at 1.5 Å, O₂ at 2.5 Å (the cut goes through a plane of O₂, and leaves it partly filled, with O)", "YAg ends, before relaxing and in one cell of its face, in Y, Ag at 1.8 Å", "HfZrO₄'s indices are on its ordered cell's axes, and its (001) is the (001) face of its parent baddeleyite"], "other_endings": ["in the same DFT with HfZrO₄ ending in O, ZrO at 0.8 Å, HfO at 1.6 Å, O₂ at 2.5 Å (the cut goes through a plane of O₂, and leaves it partly filled, with O), which ranks 0.01 J/m² behind: electron barrier 0.70 eV, hole barrier 4.67 eV, dipole −0.36 eV and work of separation 3.00 J/m², with a bare ionisation energy of 8.30 eV for HfZrO₄ and Y–O nearest across (its joined cell's furthest atom, of O, moved 0.49 Å)", "another pair of endings ties with the first, in this ranking or in the potential's alone, so its values could have come first"], "bonding": "shortest distance across 2.25 Å (Y–O, the film's atom first); contacts within 1.17 times their covalent radii and 0.7 Å of both atoms' shortest: Y–O 15.0 per nm² at 2.25–2.43 Å", "structure": {"cell_A": [[5.118, 0.0, 0.0], [0.012, 5.194, 0.0], [0.0, 0.0, 48.0]], "symbols": "O O Hf Zr O O O O Zr Hf O O O O Hf Zr O O O O Zr Hf O O O O Hf Zr O O O O Zr Hf O O O O Hf Zr O O O O Zr Hf O O Ag Y Ag Y Ag Y Ag Y Ag Y Ag Y Ag Y Ag Y", "substrate_atoms": 48, "positions_from_the_learned_potential_A": [[3.24, 4.13, 6.89], [0.47, 1.61, 7.22], [2.01, 2.87, 7.82], [4.38, 0.22, 8.02], [0.77, 4.18, 8.56], [2.8, 1.34, 8.95], [3.16, 3.84, 9.48], [5.11, 0.97, 9.99], [1.68, 5.0, 10.39], [3.93, 2.41, 10.77], [0.48, 3.55, 11.13], [2.36, 1.33, 11.72], [2.82, 3.97, 12.04], [4.67, 1.77, 12.71], [1.28, 2.84, 12.99], [3.49, 0.25, 13.41], [0.11, 4.36, 13.69], [1.91, 1.38, 14.4], [2.42, 3.87, 14.62], [4.22, 0.89, 15.33], [0.84, 5.0, 15.61], [3.05, 2.41, 16.03], [4.78, 3.48, 16.31], [1.48, 1.3, 17.01], [1.98, 3.94, 17.23], [3.81, 1.76, 17.93], [0.41, 2.83, 18.21], [2.62, 0.24, 18.64], [4.36, 4.34, 18.91], [1.04, 1.37, 19.63], [1.56, 3.86, 19.84], [3.35, 0.88, 20.55], [5.09, 4.99, 20.83], [2.19, 2.4, 21.26], [3.91, 3.47, 21.53], [0.63, 1.3, 22.25], [1.12, 3.95, 22.48], [2.96, 1.72, 23.2], [4.67, 2.81, 23.42], [1.76, 0.22, 23.86], [3.44, 4.25, 24.27], [0.22, 1.34, 24.82], [0.71, 3.88, 25.06], [2.56, 0.9, 26.01], [4.25, 4.92, 26.13], [1.32, 2.45, 26.36], [2.86, 3.61, 27.15], [0.12, 1.1, 27.4], [1.53, 2.44, 41.11], [1.53, 5.03, 39.43], [1.53, 2.44, 37.62], [1.53, 5.03, 35.86], [1.52, 2.44, 34.07], [1.53, 5.02, 32.27], [1.56, 2.41, 30.53], [1.52, 4.96, 28.59], [4.09, 5.04, 41.11], [4.08, 2.44, 39.43], [4.09, 5.04, 37.62], [4.08, 2.44, 35.86], [4.09, 5.03, 34.07], [4.1, 2.44, 32.31], [4.06, 5.05, 30.58], [4.12, 2.52, 28.69]], "relaxed_positions_A": [[3.24, 4.13, 6.89], [0.47, 1.61, 7.22], [2.01, 2.87, 7.82], [4.38, 0.22, 8.02], [0.77, 4.18, 8.56], [2.8, 1.34, 8.95], [3.16, 3.84, 9.48], [5.11, 0.97, 9.99], [1.68, 5.0, 10.39], [3.93, 2.41, 10.77], [0.48, 3.55, 11.13], [2.36, 1.33, 11.72], [2.82, 3.97, 12.04], [4.67, 1.77, 12.71], [1.28, 2.84, 12.99], [3.49, 0.25, 13.41], [0.11, 4.36, 13.69], [1.91, 1.38, 14.4], [2.42, 3.87, 14.62], [4.22, 0.89, 15.33], [0.84, 5.0, 15.61], [3.05, 2.41, 16.03], [4.78, 3.48, 16.31], [1.48, 1.3, 17.01], [1.98, 3.94, 17.23], [3.81, 1.76, 17.93], [0.41, 2.83, 18.21], [2.62, 0.24, 18.64], [4.36, 4.34, 18.91], [1.04, 1.37, 19.63], [1.56, 3.86, 19.84], [3.35, 0.88, 20.55], [5.09, 4.99, 20.83], [2.19, 2.4, 21.26], [3.91, 3.47, 21.53], [0.63, 1.28, 22.22], [1.12, 3.94, 22.47], [2.97, 1.7, 23.15], [4.67, 2.81, 23.43], [1.77, 0.23, 23.89], [3.42, 4.21, 24.25], [0.2, 1.36, 24.8], [0.69, 3.88, 25.08], [2.55, 0.94, 25.87], [4.24, 4.92, 26.12], [1.34, 2.45, 26.41], [2.83, 3.69, 27.11], [0.07, 1.09, 27.37], [1.48, 2.43, 41.13], [1.49, 5.03, 39.45], [1.48, 2.44, 37.64], [1.49, 5.03, 35.88], [1.48, 2.43, 34.09], [1.47, 5.01, 32.27], [1.53, 2.35, 30.46], [1.45, 4.96, 28.66], [4.05, 5.03, 41.13], [4.04, 2.43, 39.45], [4.05, 5.03, 37.64], [4.04, 2.43, 35.88], [4.05, 5.03, 34.09], [4.05, 2.45, 32.3], [4.01, 5.08, 30.59], [4.08, 2.51, 28.7]], "largest_force_eV_per_A": 0.027}, "notes_on_the_results": {"warnings": ["HfZrO₄'s bare levels, and so the dipole, are those of its partly filled plane, and may be far from a real surface's. So may the line-up, where the crystals hardly bond."]}, "run_times": ["structure search with the learned potential PET-MAD and D3 (64 atoms): 168 s on 16 vCPUs (AMD EPYC).", "r²SCAN+rVV10 potentials and edges of a bulk crystal in our DFT code (12 atoms): 6 s on 16 vCPUs (AMD EPYC).", "HSE06 band edges of a bulk crystal in our DFT code (12 atoms): 9 s on 16 vCPUs (AMD EPYC).", "r²SCAN+rVV10 relaxation of a slab in our DFT code, 5 runs (16 to 64 atoms): 30 to 156 s each on 16 vCPUs (AMD EPYC).", "r²SCAN+rVV10 single point of a slab in our DFT code, 5 runs (16 to 64 atoms): 11 to 144 s each on 16 vCPUs (AMD EPYC, Intel Xeon)."]}